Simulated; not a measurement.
{"formula": "NbNiP8", "space_group": "P-31c", "property": "orbital make-up of the electronic states", "method": {"name": "r²SCAN, with Löwdin's projections of the states", "program": "our DFT code", "known_error": "In our tests on 61 crystals, our DFT code and VASP agreed within 0.05 eV on a centre and 1 point on a share nine times in ten, but another choice of orbitals often changes a share by 10 to 60% of itself, and typically moves a centre by 0.1 eV, or by 0.3 for an early metal's d and 0.7 for a metal's p."}, "notes": ["Our DFT code projects the states on free atoms' orbitals, made orthogonal by Löwdin's method, and our own script averages over energy, so counts and shares are approximate.", "A shell's centre is the mean energy of the middle 80% of its filled states, over all its element's atoms, and its marks are the means around their 10% and 90% points. Its count includes its share of the bonds, so a formally empty shell has one too.", "Energies are from the Fermi level, and states are counted down to −12 eV, or −17 for Nb 4d and P 3p. A shell may have gaps between its marks, so its centre is a mean and needn't be a level. Weight in a distant band can pull a mark far out, and the centre too.", "Densities of states are of both spins, and are converged to about 5%, except beside narrow peaks and in dips. Those at the Fermi level are averaged over about 0.1 eV, so beside a steep edge they take in its tail.", "The rest of the states lies in shells that aren't named, such as most elements' outer s, or in no orbital, as between the atoms. Most metals' empty p shells aren't projected on, so their neighbours' counts and shares take in part of that weight."], "caution": "The crystal's structure or ground state is in some doubt; see the notes after the results.", "values": {"filled_shells": {"Nb 4d": {"electrons_per_atom": 4.4, "centre_eV": -2.73, "lower_mark_eV": -8.1, "upper_mark_eV": -0.4}, "Ni 3d": {"electrons_per_atom": 8.7, "centre_eV": -3.17, "lower_mark_eV": -4.8, "upper_mark_eV": -2.0}, "P 3p": {"electrons_per_atom": 3.4, "centre_eV": -4.78, "lower_mark_eV": -10.4, "upper_mark_eV": -1.6}}, "states_at_the_fermi_level_per_eV_per_atom": 0.25, "mean_states_per_eV_per_atom_in_ranges_from_the_fermi_level": {"−1.5 to 0 eV": 0.33, "−0.3 to 0 eV": 0.34, "0 to 0.3 eV": 0.25, "0 to 1.5 eV": 0.32}, "shares_at_the_fermi_level_percent": {"P 3p": 44, "Nb 4d": 37, "Ni 3d": 7, "the rest": 12}, "states_at_the_fermi_level_per_eV_per_atom_of_its_element": {"Nb 4d": 0.93, "Ni 3d": 0.17, "P 3p": 0.14}}, "structure": {"cell": {"a": 6.313, "c": 8.885}, "sites": [["Nb", "2c", "1/3", "2/3", 0.25], ["Ni", "2b", 0, 0, 0], ["P", "4f", "1/3", "2/3", 0.5411], ["P", "12i", 0.05, 0.3195, 0.6519]], "relaxed_in": "r²SCAN", "starting_structure": "a guess, made by putting other elements into another crystal's structure, and relaxing or resizing it with learned potentials"}, "ground_state": {"method": "r²SCAN", "program": "our DFT code", "energy_above_hull_meV_per_atom": 16, "magnetic_order": "ferromagnetic"}, "notes_on_the_results": {"notes": ["Within 1.5 eV of the Fermi level the density of states, per eV and atom and averaged over about 0.1 eV, is highest (0.49) at −0.75 eV. It stays above half of that from −1.13 to +0.03 eV. Within 1.5 eV of the Fermi level it is lowest (0.065) at the lower end of that range.", "The remaining notes are on the crystal's structure and ground state.", "DFT often gives a metal weak moments that the real one lacks, so this one's may not be real."]}, "run_times": {"this_property": ["Our DFT code, r²SCAN single point with density of states, 2 runs (20 atoms, 1,152-point k-mesh for the density of states, spin-polarised): 58 s (196 k-points) and 2.1 min (600 k-points) on 16 vCPUs (AMD EPYC)."]}}